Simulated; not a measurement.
{"formula": "Ti5PdPt2", "space_group": "P-4m2", "property": "orbital make-up of the electronic states", "method": {"name": "r²SCAN, with Löwdin's projections of the states", "program": "our DFT code", "known_error": "In our tests on 61 crystals, our DFT code and VASP agreed within 0.05 eV on a centre and 1 point on a share nine times in ten, but another choice of orbitals often changes a share by 10 to 60% of itself, and typically moves a centre by 0.1 eV, or by 0.3 for an early metal's d and 0.7 for a metal's p."}, "notes": ["Our DFT code projects the states on free atoms' orbitals, made orthogonal by Löwdin's method, and our own script averages over energy, so counts and shares are approximate.", "A shell's centre is the mean energy of the middle 80% of its filled states, over all its element's atoms, and its marks are the means around their 10% and 90% points. Its count includes its share of the bonds, so a formally empty shell has one too.", "Energies are from the Fermi level, and states are counted down to −12 eV, or −17 for Ti 3d. A shell may have gaps between its marks, so its centre is a mean and needn't be a level. Weight in a distant band can pull a mark far out, and the centre too.", "Densities of states are of both spins, and are converged to about 5%, except beside narrow peaks and in dips. Those at the Fermi level are averaged over about 0.1 eV, so beside a steep edge they take in its tail.", "The rest of the states lies in shells that aren't named, such as most elements' outer s, or in no orbital, as between the atoms. Most metals' empty p shells aren't projected on, so their neighbours' counts and shares take in part of that weight.", "These states are calculated without spin–orbit coupling, which would split Pt 5d."], "structure": {"cell": {"a": 4.976, "c": 5.04}, "sites": [["Ti", "1a", 0, 0, 0], ["Ti", "4k", 0.2555, 0.5, 0.2627], ["Pd", "1d", 0, 0, 0.5], ["Pt", "2g", 0, 0.5, 0.7782]], "relaxed_in": "r²SCAN", "starting_structure": "a guess, made by putting other elements into another crystal's structure, and relaxing or resizing it with learned potentials"}, "values": {"filled_shells": {"Ti 3d": {"electrons_per_atom": 2.9, "centre_eV": -1.69, "lower_mark_eV": -4.8, "upper_mark_eV": -0.3}, "Pd 4d": {"electrons_per_atom": 9.2, "centre_eV": -3.94, "lower_mark_eV": -5.4, "upper_mark_eV": -2.4}, "Pt 5d": {"electrons_per_atom": 8.8, "centre_eV": -4.24, "lower_mark_eV": -5.2, "upper_mark_eV": -2.6}}, "states_at_the_fermi_level_per_eV_per_atom": 0.74, "mean_states_per_eV_per_atom_in_ranges_from_the_fermi_level": {"−1.5 to 0 eV": 0.98, "−0.3 to 0 eV": 0.81, "0 to 0.3 eV": 0.6, "0 to 1.5 eV": 1.01}, "shares_at_the_fermi_level_percent": {"Ti 3d": 78, "Pt 5d": 7, "Pd 4d": 4, "the rest": 11}, "states_at_the_fermi_level_per_eV_per_atom_of_its_element": {"Ti 3d": 0.92, "Pd 4d": 0.22, "Pt 5d": 0.22}}, "ground_state": {"method": "r²SCAN", "program": "our DFT code", "energy_above_hull_meV_per_atom": 0, "magnetic_order": "none"}, "notes_on_the_results": {"notes": ["Within 1.5 eV of the Fermi level the density of states, per eV and atom and averaged over about 0.1 eV, is highest (1.64) at +0.60 eV. It stays above half of that from +0.33 to +1.03 eV. Within 1.5 eV of the Fermi level it is lowest (0.49) at the lower end of that range."]}, "run_times": {"this_property": ["Our DFT code, r²SCAN single point with density of states (8 atoms, 7×7×7 k-mesh, 13×13×13 k-mesh for the density of states): 59 s on 4 vCPUs (AMD EPYC)."]}}